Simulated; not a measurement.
{"property": "ideal shear strength", "host": "CoFe", "host_structure": "B2", "load": "shear on (1 1 0) along [1 -1 1]", "series": ["Ideal strengths of B2 CoFe", "The ideal strength of B2 crystals in shear on (1 1 0) along [1 -1 1]"], "definition": "The crystal's (1 1 0) planes, whose normal is z, are sheared evenly towards [1 -1 1], which is x, with its atoms and the other five stresses relaxed. The ideal strength is the first peak of the true stress against the engineering strain, along a path that keeps the cell's periodicity and the symmetry that the load leaves. It is an upper bound for a crystal with no defects, and real ones usually fail far below it.", "method": "PBEsol, r²SCAN and RPBE each relaxed the crystal and followed its own path, in VASP 6.6.1 (a patched build), in a cell of 2 atoms with 6,750 k-points and Methfessel–Paxton smearing of 0.2 eV. All values are from plane waves to 600 eV and the PAW datasets Co_sv_GW and Fe_sv_GW. Stresses were corrected for the basis's Pulay stress. An optimiser of ours relaxed whatever the load's symmetry leaves free, until what was left should change the stress by about 1% or 0.02 GPa, though a point, even the peak, can be some 6% high where the crystal is about to give way. The highest point was then nudged, within that symmetry, and relaxed again more tightly. A fall of under 2% or 0.12 GPa isn't counted as a peak. The peak is the highest calculated point, so its strain can be off by half a step, and its stress can be about 2% low. The runs had collinear spin, from a ferromagnetic start. PBEsol's path was tested near its highest stress, and further back if it was unstable there. The test took the phonons by finite displacements (Phonopy), at the 4 wavevectors of a supercell of 8 atoms with 729 k-points, and long waves in every direction from the elastic constants under that stress. It misses instabilities at other wavevectors, and any that has healed by that strain. Wavevectors are in the conventional cell's reciprocal vectors. There is no spin–orbit coupling, zero-point motion or temperature.", "known_errors": "On the cases calculated so far, the main method missed its check against published measurements, most of them taken from abstracts or at second hand: a crystal's lowest limit in shear differed from the stress at an indenter's first pop-in by 38% (1.9 GPa) at the median of 22 crystals, and was the higher in 12, and the order was right in 83% of the pairs whose measurements differ by over 30%. In a sample of cases, a finer k-mesh with less smearing moved most peaks by under 1%, but several metals' by up to 7%. Where a curve pauses, the mesh can also decide whether that pause counts as the first peak, and so change the value severalfold. Single points in a second code, our DFT code, on the same structures gave most peak stresses within 2%, and all over 1 GPa within 6%. A metal's first slope is less certain than its peak. r²SCAN overstates ferromagnetic metals' moments, so PBEsol is the main method here.", "peak_stress_GPa": {"PBEsol": 7.79, "r2SCAN": 13.5, "RPBE": 8.47}, "agreement": "The methods span 5.71 GPa, or 58% of their mean size.", "strain_at_the_peak_percent": {"PBEsol": 16.2, "r2SCAN": 21.0, "RPBE": 17.5}, "how_the_path_ends": {"PBEsol, r2SCAN and RPBE": "The stress passes through a smooth peak."}, "earlier_instability": "In PBEsol no tested phonon or long wave is clearly unstable at a strain of 14.0%, where the stress is 98% of its highest.", "peak_stress_over_modulus_under_this_load_PBEsol": 0.108, "unstrained_crystal": {"space_group": "Pm-3m (221)", "conventional_cell_to_which_the_indices_refer": {"PBEsol": {"a_ang": 2.802}, "r2SCAN": {"a_ang": 2.836}, "RPBE": {"a_ang": 2.874}}, "modulus_under_this_load_from_the_elastic_constants_PBEsol_GPa": 72, "the_same_from_a_parabola_through_the_path's_first_three_points_PBEsol_GPa": 73, "structure_PBEsol": {"cell_ang": [[1.618, 1.144, 1.981], [-1.618, -1.144, 1.981], [1.618, -2.288, 0.0]], "atoms_ang": ["Co 0.000 0.000 0.000", "Fe 0.809 -1.144 1.981"]}}, "path_PBEsol": {"columns": ["strain_percent", "stress_GPa", "energy_meV_per_atom", "volume_change_percent", "strain_along_z_percent", "the_Co–Co_bond_that_stretches_most_ang", "moment_muB_per_cell"], "rows": ["0.0 | 0.0 | 0.0 | 0.0 | 0.0 | 2.802 | 4.46", "1.4 | 1.01 | 0.5 | 0.0 | 0.0 | 2.822 | 4.46", "3.5 | 2.48 | 3.0 | 0.0 | 0.1 | 2.854 | 4.45", "7.0 | 4.81 | 11.8 | 0.0 | 0.3 | 2.912 | 4.44", "10.5 | 6.61 | 25.4 | 0.1 | 0.6 | 2.975 | 4.41", "14.0 | 7.63 | 42.3 | 0.1 | 1.1 | 3.043 | 4.36", "16.2 | 7.79 | 53.5 | 0.0 | 1.3 | 3.089 | 4.32", "17.5 | 7.74 | 60.1 | 0.0 | 1.5 | 3.116 | 4.3", "19.2 | 7.45 | 68.7 | -0.1 | 1.7 | 3.155 | 4.27", "21.0 | 6.67 | 76.4 | -0.2 | 1.9 | 3.198 | 4.23"]}, "tests_of_stability_PBEsol": {"columns": ["strain_percent", "lowest_phonon", "stiffness_of_the_softest_long_wave_GPa"], "rows": ["14.0 | 1.58 THz at q = (0.5, 0, 0.5) | 18.9"]}, "path_r2SCAN_strain_percent_and_stress_GPa": "0.0 0.0; 1.4 1.44; 3.5 3.44; 7.0 6.54; 10.5 9.51; 14.0 11.8; 17.5 13.0; 21.0 13.5; 22.8 13.3; 24.5 12.8", "path_RPBE_strain_percent_and_stress_GPa": "0.0 0.0; 1.4 0.93; 3.5 2.37; 7.0 4.59; 10.5 6.48; 14.0 7.87; 17.5 8.47; 21.0 8.24", "at_the_highest_stress_PBEsol": {"space_group": "P-1 (2)", "stresses_xx_yy_zz_yz_xz_xy_GPa_tension_positive": [-0.01, 0.02, 0.0, -0.01, 7.79, 0.01], "bonds_in_the_cell_with_their_lengths_unstrained_and_here_ang": ["1 Co–Co: 2.80 to 3.09", "1 Fe–Fe: 2.80 to 3.09", "2 Co–Fe: 2.43 to 2.49", "2 Co–Fe: 2.43 to 2.44", "2 Co–Fe: 2.43 to 2.42", "2 Co–Fe: 2.43 to 2.40", "1 Co–Co: 2.80 to 2.72", "1 Fe–Fe: 2.80 to 2.72", "1 Co–Co: 2.80 to 2.62", "1 Fe–Fe: 2.80 to 2.62"], "structure": {"cell_ang": [[1.987, 1.248, 2.008], [-1.346, -1.014, 2.008], [1.51, -2.262, 0.0]], "atoms_ang": ["Co 0.000 0.000 0.000", "Fe 1.076 -1.014 2.008"]}}, "run_times": ["PBEsol relaxation of the crystal, in VASP (2 atoms): 243 s on 16 vCPUs (AMD EPYC).", "PBEsol relaxations along the path, in VASP, 8 runs (2 atoms): 1,401 to 2,335 s each on 16 vCPUs (AMD EPYC).", "PBEsol phonons and stiffness of the unstrained crystal, in VASP (32 atoms): 7,735 s on 32 vCPUs (AMD EPYC).", "PBEsol phonons and stiffness of the strained crystal, in VASP (8 atoms): 8,937 s on 32 vCPUs (AMD EPYC).", "r²SCAN relaxation of the crystal, in VASP (2 atoms): 211 s on 16 vCPUs (AMD EPYC).", "r²SCAN relaxations along the path, in VASP, 10 runs (2 atoms): 1,975 to 3,533 s each on 16 vCPUs (AMD EPYC, Intel Xeon).", "RPBE relaxation of the crystal, in VASP (2 atoms): 148 s on 16 vCPUs (AMD EPYC).", "RPBE relaxations along the path, in VASP, 6 runs (2 atoms): 1,266 to 2,177 s each on 16 vCPUs (AMD EPYC)."]}